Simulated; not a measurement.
{"formula": "LiRaRhF6", "space_group": "P312", "property": "orbital make-up of the electronic states", "method": {"name": "r²SCAN, with Löwdin's projections of the states", "program": "our DFT code", "known_error": "In our tests on 61 crystals, our DFT code and VASP agreed within 0.05 eV on a centre and 1 point on a share nine times in ten, but another choice of orbitals often changes a share by 10 to 60% of itself, and typically moves a centre by 0.1 eV, or by 0.3 for an early metal's d and 0.7 for a metal's p."}, "notes": ["Our DFT code projects the states on free atoms' orbitals, made orthogonal by Löwdin's method, and our own script averages over energy, so counts and shares are approximate.", "A shell's centre is the mean energy of the middle 80% of its filled states, over all its element's atoms, and its marks are the means around their 10% and 90% points. Its count includes its share of the bonds, so a formally empty shell has one too.", "What a shell has below the lowest energy that is counted, as in the 2s bands of N, O and F, is left out, so its count can be short.", "Energies are from the valence-band top, and states are counted down to −12 eV. A shell may have gaps between its marks, so its centre is a mean and needn't be a level. Weight in a distant band can pull a mark far out, and the centre too.", "The shares of the highest filled and the lowest empty state are means over any states that are degenerate with them. Those within 0.3 eV can differ, since a flatter band nearby can outweigh that state.", "The rest of the states lies in shells that aren't named, such as most elements' outer s, or in no orbital, as between the atoms. Most metals' empty p shells aren't projected on, so their neighbours' counts and shares take in part of that weight.", "The empty d shell of Ra is projected on for the shares, and not for the counts.", "The d shell of Ra is wide enough to take in part of the neighbours' states, so its weight in the filled states can be too high.", "The values leave out spin–orbit coupling.", "The remaining notes are on the crystal's structure and ground state.", "Nearly all the compounds of Ra from which the hull is built are copies of like elements' compounds, so a missing competing phase is likelier than usual.", "In our tests on compounds of Rh, Ir, Pd, Pt or Au with oxygen or a halogen, the gap in r²SCAN was typically 30 to 50% narrower than HSE06's, which may itself be too wide.", "With spin–orbit coupling a gap in r²SCAN is usually too narrow, so it needn't be nearer the real one than the gap without."], "values": {"filled_shells": {"Rh 4d": {"electrons_per_atom": 7.1, "centre_eV": -1.78, "lower_mark_eV": -5.8, "upper_mark_eV": -0.1}, "F 2p": {"electrons_per_atom": 5.7, "centre_eV": -4.17, "lower_mark_eV": -5.7, "upper_mark_eV": -2.8}}, "shares_within_0.3_eV_of_the_valence_band_top_percent": {"Rh 4d": 75, "F 2p": 23, "Ra 6d": 1, "the rest": 1}, "shares_within_0.3_eV_of_the_conduction_band_bottom_percent": {"Rh 4d": 66, "F 2p": 27, "Ra 6d": 2, "the rest": 5}, "shares_of_the_highest_filled_state_percent": {"Rh 4d": 72, "F 2p": 26, "the rest": 2}, "shares_of_the_lowest_empty_state_percent": {"Rh 4d": 67, "F 2p": 24, "Ra 6d": 3, "the rest": 6}}, "structure": {"cell": {"a": 5.327, "c": 5.818}, "sites": [["Li", "1a", 0, 0, 0], ["Ra", "1d", "1/3", "2/3", 0.5], ["Rh", "1e", "2/3", "1/3", 0], ["F", "6l", 0.344, 0.0425, 0.8076]], "relaxed_in": "r²SCAN", "starting_structure": "a guess, made by putting other elements into another crystal's structure, with its cell estimated from like compounds, by learned potentials and a fit to DFT's volumes"}, "ground_state": {"method": "r²SCAN", "program": "our DFT code", "energy_above_hull_meV_per_atom": 0, "magnetic_order": "none"}, "run_times": {"this_property": ["Our DFT code, r²SCAN single point with density of states, 2 runs (9 atoms, 180 k-points, 1,440-point k-mesh for the density of states): 15 to 25 s each on 16 vCPUs (Intel Xeon).", "Of these, the runs added for the analysis of the shells (methods run: r²SCAN) used 6.7 vCPU-minutes.", "Of these, the runs added for the analysis of the band edges (methods run: r²SCAN) used 4.0 vCPU-minutes.", "A calculation may also rest on runs that weren't added for it."]}}